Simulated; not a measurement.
{"series": "Guests in Ta₅N₆, between the sites", "what_changes": "the guest", "about": "These values are gathered from the members' own records, and the series may have further members that aren't given here. A pair of members is compared in the methods that have both. The methods disagree on it if two put it in opposite orders, each by more than any stated margin, and it's otherwise too close to tell if one is within that margin. Signs are counted likewise. A percentage is null where the mean size is within the margin. Agreement between methods doesn't show that they're right.", "quantities": [{"quantity": "the solution energy from the guest's element, in eV", "methods_and_checks": ["Calculated in the DFT code at 0 K, at r²SCAN's structures, which began from a learned potential's search. The other methods are single points. These solution energies haven't been checked against measurements."], "agreement": {"margin": 0.05, "PBEsol against r²SCAN": {"on_each_pair's_order": {"agree": 783, "disagree": 22, "too_close_to_tell": 15}, "mean_difference": -0.1, "mean_absolute_difference_as_percent_of_the_mean_size": 8.0}, "RPBE against r²SCAN": {"on_each_pair's_order": {"agree": 795, "disagree": 13, "too_close_to_tell": 12}, "mean_difference": 0.261, "mean_absolute_difference_as_percent_of_the_mean_size": 10.1}, "optB86b-vdW against r²SCAN": {"on_each_pair's_order": {"agree": 786, "disagree": 13, "too_close_to_tell": 21}, "mean_difference": -0.147, "mean_absolute_difference_as_percent_of_the_mean_size": 7.7}}}, {"quantity": "the migration barrier as an interstitial, along the easiest direction, in eV"}]}